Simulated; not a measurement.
{"series": "Metals in hydrogenated amorphous silicon, with 10% H", "what_changes": "the metal", "about": "These values are gathered from the members' own records, and the series may have further members that aren't given here. A pair of members is compared in the methods that have both. The methods disagree on it if two put it in opposite orders, each by more than any stated margin, and it's otherwise too close to tell if one is within that margin. Signs are counted likewise. A percentage is null where the mean size is within the margin. Agreement between methods doesn't show that they're right.", "quantities": [{"quantity": "the energy of solution from its own crystal, at the stablest charge with the Fermi level at mid-gap, in eV", "methods_and_checks": ["Plane-wave PAW DFT, at Γ, as means over one to four periodic amorphous cells. The cells were quenched by a learned potential, or built by bond switching with an assumed chemistry and annealed by one, and then relaxed by DFT. r²SCAN found the structures. The other methods are single points at its lowest sites and its one or two highest tops, and may themselves prefer others. DD-PBE0 is PBE0 with 1/ε∞ of exact exchange. The guest is one added atom, and a charge is the whole cell's. No energy of solution was checked against a measurement. Mid-gap is at another absolute energy in each film. A missed site leaves an energy too high, most often for a metal that reacts with the film."], "members": [{"member": "Li", "note": "Its charge is +1. r²SCAN's cells give -0.86, -0.77 and -0.99. Some have doubts on their site or state.", "r²SCAN": -0.87, "PBEsol": -0.76}, {"member": "Be", "note": "Its charge is 0. r²SCAN's cells give 0.26, 0.90 and 0.22. No lower charge than the stablest was tried. Some have doubts on their site or state.", "r²SCAN": 0.46, "r²SCAN+rVV10": 0.4, "PBEsol": 0.45}, {"member": "Na", "note": "Its charge is +1. r²SCAN's cells give -1.03, -0.81 and -1.28. Some have doubts on their site or state.", "r²SCAN": -1.04, "r²SCAN+rVV10": -1.14, "PBEsol": -0.87}, {"member": "Mg", "note": "Its charge is 0. r²SCAN's cells give -0.54, 0.33 and -1.13. No lower charge than the stablest was tried.", "r²SCAN": -0.45, "r²SCAN+rVV10": -0.56, "PBEsol": -0.51}, {"member": "Al", "note": "Its charge is +1. r²SCAN's cells give 0.01, 0.68 and -0.69. The search found the cell lower at mid-gap at charge 0, which has no value. Some have doubts on their site or state.", "r²SCAN": 0.0, "r²SCAN+rVV10": -0.09, "PBEsol": -0.07}, {"member": "K", "note": "Its charge is +1. r²SCAN's cells give -1.61, -0.97 and -1.71. Some have doubts on their site or state.", "r²SCAN": -1.43, "r²SCAN+rVV10": -1.61, "PBEsol": -1.25}, {"member": "Ca", "note": "Its charge is 0. r²SCAN's cells give -1.90, -0.94 and -2.09. No lower charge than the stablest was tried. Some have doubts on their site or state.", "r²SCAN": -1.64, "r²SCAN+rVV10": -1.83, "PBEsol": -1.65}, {"member": "Sc", "note": "Its charge is +1. r²SCAN's cells give -1.38, -0.51 and -1.35. Some have doubts on their site or state.", "r²SCAN": -1.08, "r²SCAN+rVV10": -1.2, "PBEsol": -1.2}, {"member": "Ti", "note": "Its charge is 0. r²SCAN's cells give -0.75, 0.13 and -0.57. No lower charge than the stablest was tried. Some have doubts on their site or state.", "r²SCAN": -0.4, "r²SCAN+rVV10": -0.49, "PBEsol": -0.41}, {"member": "V", "note": "Its charge is 0. r²SCAN's cells give -0.20, 0.47 and 0.07. No lower charge than the stablest was tried. Some have doubts on their site or state.", "r²SCAN": 0.11, "r²SCAN+rVV10": 0.07, "PBEsol": 0.35}, {"member": "Cr", "note": "Its charge is 0. r²SCAN's cells give 0.18, 0.75 and 0.21. No lower charge than the stablest was tried.", "r²SCAN": 0.38, "r²SCAN+rVV10": 0.35, "PBEsol": 0.9}, {"member": "Mn", "note": "Its charge is 0. r²SCAN's cells give -0.15, 0.44 and -0.38. No lower charge than the stablest was tried. Some have doubts on their site or state.", "r²SCAN": -0.03, "PBEsol": 0.49}, {"member": "Fe", "note": "Its charge is 0. r²SCAN's cells give 0.17, 0.49 and 0.06. Some have doubts on their site or state.", "r²SCAN": 0.24, "r²SCAN+rVV10": 0.24, "PBEsol": 0.19}, {"member": "Ni", "note": "Its charge is 0. r²SCAN's cells give -0.89, -0.46 and -0.49. Some have doubts on their site or state.", "r²SCAN": -0.61, "r²SCAN+rVV10": -0.6, "PBEsol": -0.7}, {"member": "Cu", "note": "Its charge is +1. r²SCAN's cells give 0.04, 0.48 and -0.11. Some have doubts on their site or state.", "r²SCAN": 0.14, "r²SCAN+rVV10": 0.13, "PBEsol": 0.1}, {"member": "Zn", "note": "Its charge is 0. r²SCAN's cells give -0.13, 0.40 and -0.63. No lower charge than the stablest was tried. Some have doubts on their site or state.", "r²SCAN": -0.12, "r²SCAN+rVV10": -0.19, "PBEsol": -0.13}, {"member": "Ga", "note": "Its charge is +1. r²SCAN's cells give -0.05, 0.49 and -0.30. The search found the cell lower at mid-gap at charge 0, which has no value.", "r²SCAN": 0.05, "r²SCAN+rVV10": -0.05, "PBEsol": -0.05}, {"member": "Ge", "note": "Its charge is 0. r²SCAN's cells give -0.04, 0.61 and -1.49. No lower charge than the stablest was tried. Some have doubts on their site or state.", "r²SCAN+rVV10": -0.4, "PBEsol": -0.36}, {"member": "Rb", "note": "Its charge is +1. r²SCAN's cells give -1.62, -0.67 and -1.74. Some have doubts on their site or state.", "r²SCAN": -1.34, "r²SCAN+rVV10": -1.57, "PBEsol": -1.25}, {"member": "Sr", "note": "Its charge is 0. r²SCAN's cells give -2.09, -0.96 and -2.56. No lower charge than the stablest was tried. Some have doubts on their site or state.", "r²SCAN": -1.87, "r²SCAN+rVV10": -2.1, "PBEsol": -1.9}, {"member": "Y", "note": "Some have doubts on their site or state.", "r²SCAN+rVV10": -1.47, "PBEsol": -1.36}, {"member": "Zr", "note": "Its charge is 0. r²SCAN's cells give -0.96, -0.05 and -0.57. No lower charge than the stablest was tried. Some have doubts on their site or state.", "r²SCAN": -0.53, "r²SCAN+rVV10": -0.63, "PBEsol": -0.72}, {"member": "Nb", "note": "Its charge is 0. r²SCAN's cells give -0.31, 0.55 and -0.01. No lower charge than the stablest was tried. Some have doubts on their site or state.", "r²SCAN+rVV10": 0.03, "PBEsol": 0.05}, {"member": "Mo", "note": "Its charge is 0. r²SCAN's cells give 0.11, 0.37 and 0.37. No lower charge than the stablest was tried. Some have doubts on their site or state.", "r²SCAN": 0.28, "r²SCAN+rVV10": 0.26, "PBEsol": 0.16}, {"member": "Ru", "note": "Some have doubts on their site or state.", "r²SCAN": -0.82, "r²SCAN+rVV10": -0.79, "PBEsol": -0.8}, {"member": "Rh", "note": "Its charge is −1 in r²SCAN and r²SCAN+rVV10; +1 in PBEsol. r²SCAN's cells give -1.41, -1.66 and -1.73. No lower charge than the stablest was tried. Some have doubts on their site or state.", "r²SCAN": -1.6, "r²SCAN+rVV10": -1.57, "PBEsol": -1.45}, {"member": "Pd", "note": "Its charge is 0. r²SCAN's cells give -1.14, -1.52 and -0.78. Some have doubts on their site or state.", "r²SCAN": -1.15, "r²SCAN+rVV10": -1.15, "PBEsol": -1.21}, {"member": "Ag", "note": "Its charge is −1. r²SCAN's cells give 0.41, 0.99 and -0.36. No lower charge than the stablest was tried.", "r²SCAN": 0.35, "r²SCAN+rVV10": 0.29, "PBEsol": 0.17}, {"member": "Cd", "note": "Its charge is 0. r²SCAN's cells give -0.04, 0.43 and -0.85. No lower charge than the stablest was tried.", "r²SCAN": -0.15, "r²SCAN+rVV10": -0.24, "PBEsol": -0.2}, {"member": "In", "note": "Its charge is +1. r²SCAN's cells give -0.04, 0.52 and -1.05. The search found the cell lower at mid-gap at charge 0, which has no value. Some have doubts on their site or state.", "r²SCAN": -0.19, "PBEsol": -0.23}, {"member": "Sn", "note": "Its charge is 0. r²SCAN's cells give -0.07, 0.58 and -0.51. No lower charge than the stablest was tried. Some have doubts on their site or state.", "r²SCAN": 0.0, "r²SCAN+rVV10": -0.1, "PBEsol": -0.05}, {"member": "Sb", "note": "Its charge is −1. r²SCAN's cells give -0.70, 0.64 and -0.54. No lower charge than the stablest was tried. The search found the cell lower at mid-gap at charge 0, which has no value. Some have doubts on their site or state.", "r²SCAN": -0.2, "r²SCAN+rVV10": -0.35, "PBEsol": -0.33}, {"member": "Cs", "note": "Its charge is +1. r²SCAN's cells give -1.56, -0.29 and -1.88. Some have doubts on their site or state.", "r²SCAN": -1.24, "r²SCAN+rVV10": -1.55, "PBEsol": -1.3}, {"member": "Ba", "note": "Its charge is 0. r²SCAN's cells give -2.40, -1.12 and -2.92. No lower charge than the stablest was tried. Some have doubts on their site or state.", "r²SCAN": -2.15, "r²SCAN+rVV10": -2.42, "PBEsol": -2.19}, {"member": "La", "note": "Its charge is +1. r²SCAN's cells give -2.10, -1.51 and -2.54. Some have doubts on their site or state.", "r²SCAN+rVV10": -2.23, "PBEsol": -1.99}, {"member": "Hf", "note": "Its charge is 0. r²SCAN's cells give -0.69, 0.02 and -0.49. No lower charge than the stablest was tried. Some have doubts on their site or state.", "r²SCAN": -0.39, "r²SCAN+rVV10": -0.47, "PBEsol": -0.43}, {"member": "W", "note": "Its charge is 0. r²SCAN's cells give 0.73, 0.46 and -0.50. No lower charge than the stablest was tried. Some have doubts on their site or state.", "r²SCAN": 0.23, "r²SCAN+rVV10": 0.19, "PBEsol": -0.17}, {"member": "Os", "note": "Its charge is 0. r²SCAN's cells give -0.23, -0.67 and -0.08. Some have doubts on their site or state.", "r²SCAN": -0.33, "r²SCAN+rVV10": -0.26, "PBEsol": -0.21}, {"member": "Ir", "note": "Its charge is −1. r²SCAN's cells give -1.35, -1.52 and -0.94. No lower charge than the stablest was tried. Some have doubts on their site or state.", "r²SCAN+rVV10": -1.23, "PBEsol": -1.18}, {"member": "Pt", "r²SCAN": -1.67, "r²SCAN+rVV10": -1.62, "PBEsol": -1.64}, {"member": "Au", "note": "Its charge is −1. r²SCAN's cells give -0.60, 0.03 and -0.93. No lower charge than the stablest was tried.", "r²SCAN": -0.5, "r²SCAN+rVV10": -0.51, "PBEsol": -0.51}, {"member": "Tl", "note": "Its charge is +1. r²SCAN's cells give 0.16, 0.37 and -0.06. Some have doubts on their site or state.", "r²SCAN": 0.16, "r²SCAN+rVV10": 0.02, "PBEsol": 0.11}, {"member": "Pb", "note": "Its charge is 0. r²SCAN's cells give -0.01, 0.71 and -0.64. No lower charge than the stablest was tried. Some have doubts on their site or state.", "r²SCAN": 0.02, "r²SCAN+rVV10": -0.12, "PBEsol": -0.02}, {"member": "Bi", "note": "Its charge is 0. r²SCAN's cells give -0.91, 0.76 and -0.57. Some have doubts on their site or state.", "r²SCAN": -0.24, "r²SCAN+rVV10": -0.41}]}, {"quantity": "the energy of solution from the free atom, at the stablest charge with the Fermi level at mid-gap, in eV", "methods_and_checks": ["Plane-wave PAW DFT, at Γ, as means over one to four periodic amorphous cells. The cells were quenched by a learned potential, or built by bond switching with an assumed chemistry and annealed by one, and then relaxed by DFT. r²SCAN found the structures. The other methods are single points at its lowest sites and its one or two highest tops, and may themselves prefer others. DD-PBE0 is PBE0 with 1/ε∞ of exact exchange. The guest is one added atom, and a charge is the whole cell's. No energy of solution was checked against a measurement. Mid-gap is at another absolute energy in each film. A missed site leaves an energy too high, most often for a metal that reacts with the film."], "members": [{"member": "Li", "note": "Its charge is +1. r²SCAN's cells give -2.44, -2.35 and -2.57. Some have doubts on their site or state.", "r²SCAN": -2.45, "r²SCAN+rVV10": -2.56, "PBEsol": -2.44, "HSE06": -2.36, "DD-PBE0": -2.32}, {"member": "Be", "note": "Its charge is 0. r²SCAN's cells give -3.53, -2.90 and -3.57. No lower charge than the stablest was tried. Some have doubts on their site or state.", "r²SCAN": -3.33, "r²SCAN+rVV10": -3.48, "PBEsol": -3.53, "HSE06": -3.16, "DD-PBE0": -3.21}, {"member": "Na", "note": "Its charge is +1. r²SCAN's cells give -2.11, -1.88 and -2.36. Some have doubts on their site or state.", "r²SCAN": -2.12, "r²SCAN+rVV10": -2.27, "PBEsol": -2.02, "HSE06": -1.94, "DD-PBE0": -1.88}, {"member": "Mg", "note": "Its charge is 0. r²SCAN's cells give -2.25, -1.38 and -2.84. No lower charge than the stablest was tried.", "r²SCAN": -2.16, "r²SCAN+rVV10": -2.37, "PBEsol": -2.23, "HSE06": -1.89, "DD-PBE0": -1.86}, {"member": "Al", "note": "Its charge is +1. r²SCAN's cells give -3.58, -2.91 and -4.28. The search found the cell lower at mid-gap at charge 0, which has no value. Some have doubts on their site or state.", "r²SCAN": -3.59, "r²SCAN+rVV10": -3.83, "PBEsol": -3.88, "HSE06": -3.45, "DD-PBE0": -3.41}, {"member": "K", "note": "Its charge is +1. r²SCAN's cells give -2.46, -1.82 and -2.56. Some have doubts on their site or state.", "r²SCAN": -2.28, "r²SCAN+rVV10": -2.52, "PBEsol": -2.18, "HSE06": -2.06, "DD-PBE0": -1.96}, {"member": "Ca", "note": "Its charge is 0. r²SCAN's cells give -4.01, -3.04 and -4.20. No lower charge than the stablest was tried. Some have doubts on their site or state.", "r²SCAN": -3.75, "r²SCAN+rVV10": -4.06, "PBEsol": -3.76, "HSE06": -3.22, "DD-PBE0": -3.28}, {"member": "Sc", "note": "Its charge is +1. r²SCAN's cells give -5.39, -4.52 and -5.36. Some have doubts on their site or state.", "r²SCAN": -5.09, "r²SCAN+rVV10": -5.39, "PBEsol": -5.74, "HSE06": -4.6, "DD-PBE0": -4.89}, {"member": "Ti", "note": "Its charge is 0. r²SCAN's cells give -5.39, -4.52 and -5.21. No lower charge than the stablest was tried. Some have doubts on their site or state.", "r²SCAN": -5.04, "r²SCAN+rVV10": -5.36, "PBEsol": -6.23, "HSE06": -4.47, "DD-PBE0": -5.16}, {"member": "V", "note": "No lower charge than the stablest was tried. Some have doubts on their site or state.", "r²SCAN": -4.54, "r²SCAN+rVV10": -4.85, "PBEsol": -5.63, "HSE06": -3.78, "DD-PBE0": -4.49}, {"member": "Cr", "note": "Its charge is 0. r²SCAN's cells give -3.30, -2.74 and -3.27. No lower charge than the stablest was tried.", "r²SCAN": -3.1, "r²SCAN+rVV10": -3.4, "PBEsol": -3.84, "HSE06": -2.5, "DD-PBE0": -2.97}, {"member": "Mn", "note": "Its charge is 0. r²SCAN's cells give -3.37, -2.78 and -3.60. No lower charge than the stablest was tried. Some have doubts on their site or state.", "r²SCAN": -3.25, "r²SCAN+rVV10": -3.53, "PBEsol": -4.06, "HSE06": -2.4, "DD-PBE0": -3.01}, {"member": "Fe", "note": "Its charge is 0. r²SCAN's cells give -4.45, -4.14 and -4.56. Some have doubts on their site or state.", "r²SCAN": -4.38, "r²SCAN+rVV10": -4.64, "PBEsol": -5.47, "HSE06": -3.1, "DD-PBE0": -4.1}, {"member": "Ni", "note": "Its charge is 0. r²SCAN's cells give -5.48, -5.05 and -5.08. Some have doubts on their site or state.", "r²SCAN": -5.2, "r²SCAN+rVV10": -5.44, "PBEsol": -6.16, "HSE06": -3.96, "DD-PBE0": -4.82}, {"member": "Cu", "note": "Its charge is +1. r²SCAN's cells give -3.86, -3.42 and -4.01. Some have doubts on their site or state.", "r²SCAN": -3.76, "r²SCAN+rVV10": -4.0, "PBEsol": -3.97, "HSE06": -3.0, "DD-PBE0": -3.23}, {"member": "Zn", "note": "Its charge is 0. r²SCAN's cells give -1.60, -1.08 and -2.10. No lower charge than the stablest was tried. Some have doubts on their site or state.", "r²SCAN": -1.6, "r²SCAN+rVV10": -1.88, "PBEsol": -1.71, "HSE06": -1.21, "DD-PBE0": -1.19}, {"member": "Ga", "note": "Its charge is +1. r²SCAN's cells give -2.88, -2.35 and -3.14. The search found the cell lower at mid-gap at charge 0, which has no value.", "r²SCAN": -2.79, "r²SCAN+rVV10": -3.08, "PBEsol": -3.12, "HSE06": -2.55, "DD-PBE0": -2.55}, {"member": "Ge", "note": "Its charge is 0. r²SCAN's cells give -3.92, -3.27 and -5.37. No lower charge than the stablest was tried. Some have doubts on their site or state.", "r²SCAN+rVV10": -4.46, "PBEsol": -4.51, "HSE06": -4.01, "DD-PBE0": -3.93}, {"member": "Rb", "note": "Its charge is +1. r²SCAN's cells give -2.36, -1.41 and -2.49. Some have doubts on their site or state.", "r²SCAN": -2.09, "r²SCAN+rVV10": -2.4, "PBEsol": -2.08, "HSE06": -1.88, "DD-PBE0": -1.78}, {"member": "Sr", "note": "Its charge is 0. r²SCAN's cells give -3.92, -2.79 and -4.39. No lower charge than the stablest was tried. Some have doubts on their site or state.", "r²SCAN": -3.7, "r²SCAN+rVV10": -4.07, "PBEsol": -3.71, "HSE06": -3.21, "DD-PBE0": -3.21}, {"member": "Y", "note": "Its charge is +1. r²SCAN's cells give -5.82, -5.09 and -5.40. Some have doubts on their site or state.", "r²SCAN": -5.44, "r²SCAN+rVV10": -5.81, "PBEsol": -5.97, "HSE06": -5.2, "DD-PBE0": -5.22}, {"member": "Zr", "note": "Its charge is 0. r²SCAN's cells give -6.63, -5.72 and -6.24. No lower charge than the stablest was tried. Some have doubts on their site or state.", "r²SCAN": -6.19, "r²SCAN+rVV10": -6.59, "PBEsol": -7.51, "HSE06": -6.14, "DD-PBE0": -6.46}, {"member": "Nb", "note": "Its charge is 0. r²SCAN's cells give -6.73, -5.88 and -6.43. No lower charge than the stablest was tried. Some have doubts on their site or state.", "r²SCAN": -6.35, "r²SCAN+rVV10": -6.73, "PBEsol": -7.66, "HSE06": -6.1, "DD-PBE0": -6.53}, {"member": "Mo", "note": "Its charge is 0. r²SCAN's cells give -5.50, -5.25 and -5.24. No lower charge than the stablest was tried. Some have doubts on their site or state.", "r²SCAN": -5.33, "r²SCAN+rVV10": -5.73, "PBEsol": -6.95, "HSE06": -4.96, "DD-PBE0": -5.63}, {"member": "Ru", "note": "Its charge is 0. r²SCAN's cells give -7.05, -7.54 and -6.69. Some have doubts on their site or state.", "r²SCAN": -7.09, "r²SCAN+rVV10": -7.46, "PBEsol": -8.57, "HSE06": -6.3, "DD-PBE0": -7.06}, {"member": "Rh", "note": "Its charge is −1 in r²SCAN, r²SCAN+rVV10, HSE06 and DD-PBE0; +1 in PBEsol. r²SCAN's cells give -6.81, -7.06 and -7.13. No lower charge than the stablest was tried. Some have doubts on their site or state.", "r²SCAN": -7.0, "r²SCAN+rVV10": -7.36, "PBEsol": -8.13, "HSE06": -6.17, "DD-PBE0": -6.77}, {"member": "Pd", "note": "Its charge is 0. r²SCAN's cells give -5.24, -5.61 and -4.88. Some have doubts on their site or state.", "r²SCAN": -5.24, "r²SCAN+rVV10": -5.59, "PBEsol": -5.65, "HSE06": -4.34, "DD-PBE0": -4.63}, {"member": "Ag", "note": "Its charge is −1 in r²SCAN, r²SCAN+rVV10, PBEsol and DD-PBE0; +1 in HSE06. r²SCAN's cells give -2.46, -1.88 and -3.23. No lower charge than the stablest was tried. Some have doubts on their site or state.", "r²SCAN": -2.52, "r²SCAN+rVV10": -2.88, "PBEsol": -2.92, "HSE06": -2.0, "DD-PBE0": -2.15}, {"member": "Cd", "note": "Its charge is 0. r²SCAN's cells give -1.11, -0.64 and -1.92. No lower charge than the stablest was tried.", "r²SCAN": -1.22, "r²SCAN+rVV10": -1.57, "PBEsol": -1.39, "HSE06": -0.91, "DD-PBE0": -0.84}, {"member": "In", "note": "Its charge is +1. r²SCAN's cells give -2.44, -1.88 and -3.45. The search found the cell lower at mid-gap at charge 0, which has no value. Some have doubts on their site or state.", "r²SCAN": -2.59, "r²SCAN+rVV10": -2.96, "PBEsol": -2.95, "HSE06": -2.42, "DD-PBE0": -2.36}, {"member": "Sn", "note": "Its charge is 0. r²SCAN's cells give -3.20, -2.55 and -3.64. No lower charge than the stablest was tried. Some have doubts on their site or state.", "r²SCAN": -3.13, "r²SCAN+rVV10": -3.49, "PBEsol": -3.61, "HSE06": -2.99, "DD-PBE0": -2.95}, {"member": "Sb", "note": "Its charge is −1. r²SCAN's cells give -3.24, -1.90 and -3.08. No lower charge than the stablest was tried. The search found the cell lower at mid-gap at charge 0, which has no value. Some have doubts on their site or state.", "r²SCAN": -2.74, "r²SCAN+rVV10": -3.14, "PBEsol": -3.43, "HSE06": -2.6, "DD-PBE0": -2.72}, {"member": "Cs", "note": "Its charge is +1. r²SCAN's cells give -2.23, -0.96 and -2.55. Some have doubts on their site or state.", "r²SCAN": -1.92, "r²SCAN+rVV10": -2.32, "PBEsol": -2.07, "HSE06": -1.72, "DD-PBE0": -1.63}, {"member": "Ba", "note": "Its charge is 0. r²SCAN's cells give -4.41, -3.14 and -4.93. No lower charge than the stablest was tried. Some have doubts on their site or state.", "r²SCAN": -4.16, "r²SCAN+rVV10": -4.62, "PBEsol": -4.31, "HSE06": -3.68, "DD-PBE0": -3.69}, {"member": "La", "note": "Its charge is +1. r²SCAN's cells give -6.03, -5.44 and -6.47. Some have doubts on their site or state.", "r²SCAN": -5.98, "r²SCAN+rVV10": -6.44, "PBEsol": -6.74, "HSE06": -5.84, "DD-PBE0": -5.9}, {"member": "Hf", "note": "Its charge is 0. r²SCAN's cells give -7.05, -6.34 and -6.85. No lower charge than the stablest was tried. Some have doubts on their site or state.", "r²SCAN": -6.75, "r²SCAN+rVV10": -7.16, "PBEsol": -7.49, "HSE06": -6.36, "DD-PBE0": -6.52}, {"member": "W", "note": "Its charge is 0. r²SCAN's cells give -7.20, -7.47 and -8.43. No lower charge than the stablest was tried. Some have doubts on their site or state.", "r²SCAN": -7.7, "r²SCAN+rVV10": -8.16, "PBEsol": -9.32, "HSE06": -7.36, "DD-PBE0": -7.97}, {"member": "Os", "note": "Its charge is 0. r²SCAN's cells give -8.32, -8.75 and -8.17. Some have doubts on their site or state.", "r²SCAN": -8.41, "r²SCAN+rVV10": -8.82, "PBEsol": -9.67, "HSE06": -7.82, "DD-PBE0": -8.28}, {"member": "Ir", "note": "Its charge is −1. r²SCAN's cells give -8.46, -8.63 and -8.04. No lower charge than the stablest was tried. Some have doubts on their site or state.", "r²SCAN": -8.38, "r²SCAN+rVV10": -8.8, "PBEsol": -9.55, "HSE06": -7.74, "DD-PBE0": -8.2}, {"member": "Pt", "note": "Its charge is 0. r²SCAN's cells give -7.44, -7.63 and -6.94.", "r²SCAN": -7.34, "r²SCAN+rVV10": -7.73, "PBEsol": -8.05, "HSE06": -6.64, "DD-PBE0": -6.87}, {"member": "Au", "note": "Its charge is −1. r²SCAN's cells give -4.03, -3.40 and -4.35. No lower charge than the stablest was tried.", "r²SCAN": -3.93, "r²SCAN+rVV10": -4.33, "PBEsol": -4.25, "HSE06": -3.24, "DD-PBE0": -3.41}, {"member": "Tl", "note": "Its charge is +1. r²SCAN's cells give -1.92, -1.71 and -2.14. Some have doubts on their site or state.", "r²SCAN": -1.92, "r²SCAN+rVV10": -2.33, "PBEsol": -2.27, "HSE06": -1.74, "DD-PBE0": -1.74}, {"member": "Pb", "note": "Its charge is 0. r²SCAN's cells give -2.82, -2.11 and -3.45. No lower charge than the stablest was tried. Some have doubts on their site or state.", "r²SCAN": -2.79, "r²SCAN+rVV10": -3.22, "PBEsol": -3.36, "HSE06": -2.65, "DD-PBE0": -2.71}, {"member": "Bi", "note": "Its charge is 0. r²SCAN's cells give -3.19, -1.52 and -2.85. Some have doubts on their site or state.", "r²SCAN": -2.52, "r²SCAN+rVV10": -2.96, "PBEsol": -3.21, "HSE06": -2.44, "DD-PBE0": -2.53}]}]}